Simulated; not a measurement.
{"material": "I4/mmm Li₂CN₂(100) on P4₂/mnm SnO₂(110)", "family": "junctions of semiconductors and insulators", "design": {"substrate": "SnO2", "film": "Li2CN2", "fit": 1}, "method": "One abrupt interface between two stoichiometric slabs in vacuum, at 0 K, with the film strained to the substrate. Indices are on the axes of each space group's standard setting. Each crystal was relaxed beforehand in r²SCAN+rVV10 in VASP. The learned potential PET-MAD ranked its faces and endings, and with D3 chose the arrangement, and but for magnetic metals and some other magnets set the film's thinning and inner displacements and each slab's far face, which DFT holds as they are. r²SCAN+rVV10 in our DFT code (PAW, 480 eV, dipole correction) relaxed up to 6 Å on each side of the interface, and the same atoms of each slab alone, for up to three pairs of endings. The values are those of the pair with the highest work of separation less the cost of its two cuts, which is the potential's less what the bare slabs gain in DFT. Band edges are those of the unstrained bulk crystals in HSE06, plus any spin–orbit shift from r²SCAN in VASP, lined up by the atoms' potentials in each slab's middle, and followed to the interface along any field there.", "check_against_measurements": {"summary": "The valence offsets were compared with published measurements on 103 pairs, whatever face was measured, and the conduction offsets on 40, many of them derived from measured gaps. They were 0.91 and 0.93 eV off (root mean square). Half of the valence offsets were within 0.38 eV, but 19 missed by over 1 eV, and the worst by 3.9 eV. Sorted afterwards, those with a face that is said to be made neutral by a partly filled plane, or with a warning of a field, did no better than predicting no change, and those with a gap of over 6 eV were about 1.2 eV off. The work and the dipole are unchecked. About a fifth of the library was added after this comparison: most of its magnets, ordered alloys and semimetals, every crystal of over 24 atoms, and those with Pr, Nd or a noble gas.", "properties": {"valence offset": {"bar": "missed, with a mean error in a change of 0.92 eV, against a bar of 0.35 and 1.76 for predicting no change", "least_change_taken_as_resolved": "0.95 eV"}, "conduction offset": {"bar": "missed, with a mean error in a change of 0.70 eV, against a bar of 0.35 and 1.42 for predicting no change", "least_change_taken_as_resolved": "0.95 eV"}}}, "known_limit": "Our DFT code often warns that a k-mesh, which is shifted off Γ, lacks the crystal's symmetry. For 107 bulk crystals with that warning, the HSE06 gaps were within 0.1 eV of VASP's. Its effect on the slabs is untested.", "warnings": ["Nothing tests how far the two crystals would react in time, or whether this interface could be grown. Other faces, endings or oxygen contents can give very different values."], "substrate": {"formula": "SnO2", "space_group": "P4_2/mnm", "lattice_lengths_A": [4.752, 4.752, 3.205], "face": "(110)", "cells_in_the_ending": 1, "outer_planes_before_relaxing": "O, Sn₂O₂ at 1.3 Å, O at 2.6 Å", "on_the_relaxed_bare_face": "each element's outermost atom lies at a depth of 0.0 Å for O and 1.2 Å for Sn", "hse06_gap_eV": 2.85, "r2scan_rvv10_gap_without_spin_orbit_coupling_eV": 1.75, "spin_orbit_coupling_included": true, "bare_ionisation_energy_eV": 9.12, "bare_electron_affinity_eV": 6.27}, "film": {"formula": "Li2CN2", "space_group": "I4/mmm", "lattice_lengths_A": [3.635, 3.635, 8.727], "face": "(100)", "cells_in_the_ending": 1, "outer_planes_before_relaxing": "Li₂CN₂, Li₂CN₂ at 1.8 Å", "on_the_relaxed_bare_face": "each element's outermost atom lies at a depth of 0.0 Å for C, 0.0 Å for N and 0.0 Å for Li", "note": "The lattice lengths are the unstrained crystal's, and the bare levels the strained film's.", "hse06_gap_eV": 4.92, "r2scan_rvv10_gap_without_spin_orbit_coupling_eV": 3.94, "spin_orbit_coupling_included": false, "bare_ionisation_energy_eV": 5.64, "bare_electron_affinity_eV": 0.72}, "fit": "2 cells of Li₂CN₂(100) on 3 of SnO₂(110), with [010] along [1-11], in 64.6 Å² and 208 atoms; the film is strained by +3.8% and −1.8% in the plane and −0.8% along its normal", "values": {"valence_offset_eV": 1.88, "conduction_offset_eV": 3.95, "work_of_separation_J_per_m2": 1.13, "shortest_distance_across_A": 2.05, "interface_dipole_eV": -1.6, "alignment": "staggered (type II), with the lower conduction edge in SnO₂ and the higher valence edge in Li₂CN₂"}, "standard_errors": {}, "definitions": {"valence_offset_eV": "The film's valence edge less the substrate's.", "conduction_offset_eV": "The film's conduction edge less the substrate's.", "work_of_separation_J_per_m2": "The energy to part the interface into two relaxed slabs, with the film still strained.", "shortest_distance_across_A": "The shortest distance between an atom of the substrate and one of the film.", "interface_dipole_eV": "How far joining raises the film's levels against the substrate's, from where a common vacuum level puts them."}, "search": ["the learned potential PET-MAD, with D3's dispersion, relaxed 32 placings, and has a work of separation of 1.15 J/m² for this one", "SnO₂ ends, before relaxing and in one cell of its face, in O, Sn₂O₂ at 1.3 Å, O at 2.6 Å", "Li₂CN₂ ends, before relaxing and in one cell of its face, in Li₂CN₂, Li₂CN₂ at 1.8 Å"], "other_endings": [], "bonding": "shortest distance across 2.05 Å (Li–O, the film's atom first); contacts within 1.17 times their covalent radii and 0.7 Å of both atoms' shortest: Li–O 6.2 per nm² at 2.05–2.06 Å, N–Sn 3.1 per nm² at 2.14 Å", "structure": {"cell_A": [[3.205, 6.72, 0.0], [-6.41, 6.72, 0.0], [0.0, 0.0, 50.4]], "symbols": "O Sn Sn O O O O Sn Sn O O O O Sn Sn O O O O Sn Sn O O O O Sn Sn O O O O Sn Sn O O O O Sn Sn O O O O Sn Sn O O O O Sn Sn O O O O Sn Sn O O O O Sn Sn O O O O Sn Sn O O O O Sn Sn O O O O Sn Sn O O O O Sn Sn O O O O Sn Sn O O O O Sn Sn O O O O Sn Sn O O O Li Li C N N Li Li C N N Li Li C N N Li Li C N N Li Li C N N Li Li C N N Li Li C N N Li Li C N N Li Li C N N Li Li C N N Li Li C N N Li Li C N N Li Li C N N Li Li C N N Li Li C N N Li Li C N N Li Li C N N Li Li C N N Li Li C N N Li Li C N N", "substrate_atoms": 108, "positions_from_the_learned_potential_A": [[3.2, 6.72, 6.7], [-3.21, 10.08, 8.14], [-4.81, 6.72, 7.87], [-1.6, 8.83, 7.88], [-1.6, 11.32, 7.87], [-3.2, 13.44, 9.32], [-3.21, 10.08, 10.13], [-3.2, 6.72, 11.36], [-1.6, 10.08, 11.45], [-4.81, 5.4, 11.41], [-1.6, 8.03, 11.41], [-3.2, 10.08, 12.71], [-3.2, 6.72, 13.46], [-3.2, 10.08, 14.76], [-1.6, 6.72, 14.76], [-1.6, 8.77, 14.76], [-1.6, 11.39, 14.76], [-3.2, 6.72, 16.07], [-3.2, 10.08, 16.82], [-3.2, 6.72, 18.12], [-1.6, 10.08, 18.12], [-4.81, 5.41, 18.12], [-1.6, 8.03, 18.12], [-3.2, 10.08, 19.43], [-3.2, 6.72, 20.18], [-3.21, 10.08, 21.46], [-1.62, 6.73, 21.44], [-1.59, 8.78, 21.49], [-1.59, 11.39, 21.51], [-3.16, 6.74, 22.82], [-3.2, 10.09, 23.49], [-3.19, 6.84, 24.9], [-1.59, 10.14, 24.79], [-4.73, 5.46, 24.83], [-1.51, 8.06, 24.85], [-3.2, 10.08, 26.07], [-0.0, 6.72, 6.7], [-0.0, 3.36, 8.14], [1.6, 6.72, 7.87], [-4.81, 8.83, 7.88], [1.6, 4.6, 7.87], [0.0, 6.72, 9.32], [-0.0, 3.36, 10.13], [-3.2, 13.44, 11.36], [-4.81, 10.08, 11.45], [1.6, 5.4, 11.41], [-4.81, 8.03, 11.41], [-0.0, 3.36, 12.71], [0.0, 0.0, 13.46], [0.0, 3.36, 14.76], [-4.81, 6.72, 14.76], [-4.81, 8.77, 14.76], [1.6, 4.67, 14.76], [0.0, 0.0, 16.07], [0.0, 3.36, 16.82], [0.0, 0.0, 18.12], [-4.81, 10.08, 18.12], [1.6, 5.41, 18.12], [-4.81, 8.03, 18.12], [0.0, 3.36, 19.43], [0.0, 0.0, 20.18], [-0.01, 3.36, 21.48], [-4.81, 6.72, 21.52], [-4.82, 8.77, 21.52], [1.59, 4.66, 21.49], [3.17, 6.7, 22.82], [-0.06, 3.37, 23.55], [-3.22, 13.33, 24.9], [-4.82, 10.03, 24.79], [1.51, 5.39, 24.85], [-4.88, 7.99, 24.82], [0.03, 3.27, 26.2], [-3.21, 6.72, 6.7], [-0.0, 10.08, 8.14], [-1.6, 6.72, 7.87], [-1.6, 2.11, 7.88], [-1.6, 4.6, 7.87], [-3.2, 6.72, 9.32], [-0.0, 10.08, 10.13], [-0.0, 6.72, 11.36], [-1.6, 3.36, 11.45], [-1.6, 5.4, 11.41], [1.6, 8.03, 11.41], [-3.2, 3.36, 12.71], [-0.0, 6.72, 13.46], [-0.0, 10.08, 14.76], [1.6, 6.72, 14.76], [-1.6, 2.05, 14.76], [-1.6, 4.67, 14.76], [-0.0, 6.72, 16.07], [-0.0, 10.08, 16.82], [-0.0, 6.72, 18.12], [-1.6, 3.36, 18.12], [-1.6, 5.41, 18.12], [1.6, 8.03, 18.12], [-0.0, 10.08, 19.43], [-0.0, 6.72, 20.18], [-3.19, 3.36, 21.48], [1.62, 6.71, 21.44], [-1.6, 2.05, 21.48], [-1.6, 4.67, 21.48], [-0.0, 6.72, 22.72], [-3.14, 3.36, 23.55], [0.0, 6.72, 24.68], [-1.6, 3.37, 24.97], [-1.57, 5.48, 25.11], [1.57, 7.97, 25.1], [-3.24, 3.46, 26.2], [-1.78, 7.5, 43.68], [1.79, 5.96, 43.68], [-0.8, 5.05, 43.7], [-1.94, 5.5, 43.68], [0.34, 4.59, 43.69], [1.22, 4.18, 41.93], [-2.83, 5.91, 41.93], [-4.0, 8.41, 41.95], [-3.56, 12.18, 41.95], [-2.85, 7.99, 41.95], [-1.97, 7.59, 40.13], [1.96, 5.87, 40.13], [-0.8, 5.05, 40.12], [-1.94, 5.51, 40.12], [0.33, 4.59, 40.12], [1.22, 4.21, 38.32], [-2.82, 5.9, 38.32], [-4.01, 8.41, 38.32], [-3.57, 12.14, 38.32], [-2.84, 8.05, 38.32], [-1.99, 7.57, 36.52], [1.98, 5.9, 36.52], [-0.8, 5.05, 36.52], [-1.97, 5.42, 36.52], [0.37, 4.69, 36.52], [1.22, 4.21, 34.72], [-2.82, 5.9, 34.72], [-4.01, 8.41, 34.71], [-3.57, 12.14, 34.72], [-2.84, 8.05, 34.71], [-1.99, 7.57, 32.91], [1.98, 5.9, 32.91], [-0.8, 5.05, 32.91], [-1.97, 5.42, 32.91], [0.37, 4.69, 32.91], [1.31, 4.29, 31.06], [-2.81, 5.81, 31.09], [-4.0, 8.37, 31.13], [-3.53, 12.33, 31.06], [-2.89, 7.85, 31.06], [-1.99, 7.31, 29.09], [1.99, 6.15, 29.08], [-0.7, 4.93, 29.23], [-1.89, 5.22, 29.28], [0.5, 4.64, 29.18], [1.48, 3.8, 27.51], [-2.94, 5.09, 27.34], [-3.94, 7.85, 27.57], [-4.7, 8.58, 28.14], [-3.11, 7.08, 27.04], [-3.39, 4.14, 43.68], [0.19, 2.6, 43.68], [0.81, 8.41, 43.7], [-0.33, 8.86, 43.68], [1.95, 7.95, 43.69], [-0.38, 0.82, 41.93], [-1.22, 9.27, 41.93], [-2.4, 11.77, 41.95], [-5.16, 8.82, 41.95], [-1.25, 11.35, 41.95], [-3.57, 4.23, 40.13], [0.36, 2.51, 40.13], [0.8, 8.41, 40.12], [-0.33, 8.87, 40.12], [1.94, 7.95, 40.12], [-0.39, 0.84, 38.32], [-1.22, 9.26, 38.32], [-2.41, 11.77, 38.32], [-5.18, 8.78, 38.32], [-4.44, 4.69, 38.32], [-3.59, 4.21, 36.52], [0.38, 2.54, 36.52], [0.8, 8.41, 36.52], [-0.37, 8.78, 36.52], [-1.24, 1.33, 36.52], [-0.39, 0.84, 34.72], [-1.22, 9.26, 34.72], [-2.41, 11.77, 34.71], [-5.18, 8.78, 34.72], [-4.44, 4.69, 34.71], [-3.59, 4.21, 32.91], [0.38, 2.54, 32.91], [0.8, 8.41, 32.91], [-0.37, 8.78, 32.91], [-1.24, 1.33, 32.91], [-0.4, 0.93, 31.08], [-1.31, 9.18, 31.06], [-2.42, 11.82, 31.13], [-5.1, 8.89, 31.21], [-1.31, 11.3, 31.21], [-3.68, 4.18, 29.45], [0.47, 2.55, 29.45], [0.7, 8.53, 29.22], [-0.5, 8.82, 29.19], [-1.32, 1.52, 29.27], [-0.27, 1.64, 27.34], [-1.49, 9.66, 27.51], [-2.47, 12.33, 27.57], [-3.31, 13.09, 27.04], [-1.71, 11.6, 28.14]], "relaxed_positions_A": [[3.2, 6.72, 6.7], [-3.21, 10.08, 8.14], [-4.81, 6.72, 7.87], [-1.6, 8.83, 7.88], [-1.6, 11.32, 7.87], [-3.2, 13.44, 9.32], [-3.21, 10.08, 10.13], [-3.2, 6.72, 11.36], [-1.6, 10.08, 11.45], [-4.81, 5.4, 11.41], [-1.6, 8.03, 11.41], [-3.2, 10.08, 12.71], [-3.2, 6.72, 13.46], [-3.2, 10.08, 14.76], [-1.6, 6.72, 14.76], [-1.6, 8.77, 14.76], [-1.6, 11.39, 14.76], [-3.2, 6.72, 16.07], [-3.2, 10.08, 16.82], [-3.2, 6.72, 18.12], [-1.6, 10.08, 18.12], [-4.81, 5.41, 18.12], [-1.6, 8.03, 18.12], [-3.2, 10.08, 19.43], [-3.2, 6.72, 20.18], [-3.2, 10.08, 21.47], [-1.62, 6.73, 21.44], [-1.59, 8.78, 21.47], [-1.59, 11.4, 21.5], [-3.16, 6.74, 22.82], [-3.2, 10.08, 23.48], [-3.19, 6.84, 24.91], [-1.59, 10.14, 24.8], [-4.73, 5.45, 24.79], [-1.51, 8.06, 24.81], [-3.2, 10.08, 26.06], [-0.0, 6.72, 6.7], [-0.0, 3.36, 8.14], [1.6, 6.72, 7.87], [-4.81, 8.83, 7.88], [1.6, 4.6, 7.87], [0.0, 6.72, 9.32], [-0.0, 3.36, 10.13], [-3.2, 13.44, 11.36], [-4.81, 10.08, 11.45], [1.6, 5.4, 11.41], [-4.81, 8.03, 11.41], [0.0, 3.36, 12.71], [0.0, 0.0, 13.46], [0.0, 3.36, 14.76], [-4.81, 6.72, 14.76], [-4.81, 8.77, 14.76], [1.6, 4.67, 14.76], [0.0, 0.0, 16.07], [0.0, 3.36, 16.82], [0.0, 0.0, 18.12], [-4.81, 10.08, 18.12], [1.6, 5.41, 18.12], [-4.81, 8.03, 18.12], [0.0, 3.36, 19.43], [0.0, 0.0, 20.18], [-0.01, 3.36, 21.49], [-4.81, 6.72, 21.54], [-4.82, 8.77, 21.5], [1.59, 4.66, 21.47], [3.16, 6.7, 22.82], [-0.07, 3.37, 23.55], [-3.22, 13.33, 24.91], [-4.82, 10.03, 24.8], [1.51, 5.38, 24.81], [-4.88, 7.99, 24.79], [0.04, 3.26, 26.2], [-3.21, 6.72, 6.7], [-0.0, 10.08, 8.14], [-1.6, 6.72, 7.87], [-1.6, 2.11, 7.88], [-1.6, 4.6, 7.87], [-3.2, 6.72, 9.32], [-0.0, 10.08, 10.13], [-0.0, 6.72, 11.36], [-1.6, 3.36, 11.45], [-1.6, 5.4, 11.41], [1.6, 8.03, 11.41], [-3.2, 3.36, 12.71], [0.0, 6.72, 13.46], [0.0, 10.08, 14.76], [1.6, 6.72, 14.76], [-1.6, 2.05, 14.76], [-1.6, 4.67, 14.76], [0.0, 6.72, 16.07], [0.0, 10.08, 16.82], [0.0, 6.72, 18.12], [-1.6, 3.36, 18.12], [-1.6, 5.41, 18.12], [1.6, 8.03, 18.12], [0.0, 10.08, 19.43], [0.0, 6.72, 20.18], [-3.19, 3.37, 21.49], [1.62, 6.71, 21.44], [-1.6, 2.04, 21.46], [-1.6, 4.68, 21.46], [-0.0, 6.72, 22.72], [-3.14, 3.36, 23.55], [-0.0, 6.72, 24.68], [-1.6, 3.36, 24.98], [-1.57, 5.48, 25.08], [1.57, 7.96, 25.08], [-3.24, 3.47, 26.2], [-1.78, 7.49, 43.68], [1.79, 5.95, 43.68], [-0.8, 5.04, 43.7], [-1.94, 5.5, 43.69], [0.34, 4.59, 43.7], [1.22, 4.18, 41.94], [-2.83, 5.91, 41.93], [-4.0, 8.4, 41.95], [-3.56, 12.18, 41.95], [-2.85, 7.99, 41.96], [-1.97, 7.59, 40.13], [1.96, 5.86, 40.13], [-0.8, 5.05, 40.12], [-1.94, 5.51, 40.12], [0.33, 4.58, 40.12], [1.22, 4.2, 38.32], [-2.82, 5.89, 38.32], [-4.01, 8.41, 38.32], [-3.57, 12.14, 38.32], [-2.84, 8.04, 38.32], [-1.99, 7.56, 36.52], [1.98, 5.89, 36.52], [-0.8, 5.05, 36.52], [-1.97, 5.42, 36.52], [0.37, 4.68, 36.52], [1.22, 4.2, 34.72], [-2.82, 5.89, 34.72], [-4.01, 8.41, 34.72], [-3.57, 12.14, 34.72], [-2.84, 8.04, 34.72], [-1.99, 7.56, 32.91], [1.98, 5.89, 32.92], [-0.8, 5.05, 32.91], [-1.97, 5.42, 32.91], [0.37, 4.68, 32.91], [1.3, 4.29, 31.09], [-2.82, 5.81, 31.12], [-3.99, 8.36, 31.12], [-3.54, 12.33, 31.03], [-2.87, 7.84, 31.04], [-2.0, 7.31, 29.15], [1.99, 6.15, 29.15], [-0.71, 4.93, 29.23], [-1.9, 5.21, 29.28], [0.5, 4.65, 29.18], [1.5, 3.82, 27.54], [-2.95, 5.11, 27.4], [-3.93, 7.86, 27.57], [-4.69, 8.6, 28.14], [-3.09, 7.1, 27.03], [-3.39, 4.13, 43.68], [0.19, 2.59, 43.68], [0.81, 8.4, 43.7], [-0.33, 8.86, 43.69], [1.95, 7.95, 43.7], [-0.38, 0.82, 41.94], [-1.22, 9.27, 41.93], [-2.4, 11.77, 41.95], [-5.16, 8.82, 41.95], [-1.25, 11.35, 41.96], [-3.57, 4.23, 40.13], [0.36, 2.5, 40.13], [0.8, 8.41, 40.12], [-0.33, 8.87, 40.12], [1.94, 7.94, 40.12], [-0.39, 0.84, 38.32], [-1.22, 9.25, 38.32], [-2.4, 11.77, 38.32], [-5.18, 8.78, 38.32], [-4.44, 4.68, 38.32], [-3.59, 4.2, 36.52], [0.38, 2.53, 36.52], [0.8, 8.41, 36.52], [-0.37, 8.78, 36.52], [-1.24, 1.32, 36.52], [-0.39, 0.84, 34.72], [-1.22, 9.25, 34.72], [-2.4, 11.77, 34.72], [-5.18, 8.78, 34.72], [-4.44, 4.68, 34.72], [-3.59, 4.2, 32.91], [0.38, 2.53, 32.92], [0.8, 8.41, 32.91], [-0.37, 8.78, 32.91], [-1.24, 1.32, 32.91], [-0.39, 0.92, 31.11], [-1.31, 9.17, 31.09], [-2.43, 11.81, 31.12], [-5.09, 8.88, 31.21], [-1.32, 11.29, 31.21], [-3.67, 4.17, 29.48], [0.47, 2.57, 29.48], [0.7, 8.52, 29.23], [-0.5, 8.8, 29.18], [-1.3, 1.52, 29.28], [-0.26, 1.62, 27.4], [-1.51, 9.64, 27.54], [-2.48, 12.31, 27.57], [-3.32, 13.07, 27.03], [-1.72, 11.57, 28.14]], "largest_force_eV_per_A": 0.058}, "run_times": ["structure search with the learned potential PET-MAD and D3 (208 atoms): 608 s on 16 vCPUs (Intel Xeon).", "r²SCAN+rVV10 potentials and edges of a bulk crystal in our DFT code, 2 runs (5 to 6 atoms): 3 to 6 s each on 16 vCPUs (AMD EPYC, Intel Xeon).", "HSE06 band edges of a bulk crystal in our DFT code, 2 runs (5 to 6 atoms): 5 s each on 16 vCPUs (AMD EPYC).", "r²SCAN+rVV10 relaxation of a slab in our DFT code, 3 runs (100 to 208 atoms): 39 to 345 s each on 16 vCPUs (AMD EPYC).", "r²SCAN+rVV10 single point of a slab in our DFT code, 3 runs (100 to 208 atoms): 47 to 254 s each on 16 vCPUs (AMD EPYC)."]}